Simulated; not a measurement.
{"reaction": "NbH3Cp2 + NH2 → NbH2Cp2 + NH3", "what": "Abstraction in the gas: NH2 takes H from Nb.", "abbreviations": {"Cp": "cyclopentadienyl, C5H5"}, "about": "One reaction of two uncharged molecules in the gas. The first is a precursor for atomic layer or chemical vapour deposition, a fragment of one or the product of its earlier exchanges, and the other a co-reactant, etchant, by-product or radical that it may meet. Such reactions run where doses overlap, and are only analogues of those on a surface. The reaction was listed by rule, so the same pair may react faster in another way, and its molecules may never have been made. Each is taken as a monomer, though some, such as BH3 and many of Al's, dimerise. Formulas show which atoms are joined, and no multiple bonds.", "method": {"program": "PySCF 2.15.1, in Gaussian basis sets with density fitting. Elements beyond Kr have scalar-relativistic core potentials, and lighter ones no relativity.", "search": "The learned potential OrbMol-v2 searched each molecule's shapes, conformers and spins. It sought the path from random guesses with the bonds half made, and by drawing the free molecules together, and followed each saddle down on both sides. Isomers of one complex are taken to interconvert freely.", "structures": "The lowest few forms of each molecule and the lowest path's saddles were relaxed in ωB97X-D3(BJ), in def2-TZVP with def2-SVP on C and H. So were that path's intermediates, and the reactants' complex and the deepest one where the potential binds them by over 34 kJ/mol, in one whole spin. That functional also gave the harmonic vibrations (by finite differences), the dipoles, the Mayer bond orders and the Hirshfeld charges, whose free atoms are spherical, spin-restricted Hartree–Fock ones.", "energies": "Single points on those structures in def2-TZVPD, with no counterpoise correction. ωB97M-V is the main method, and each molecule has the spin that is lowest in it. Open shells are unrestricted, and so is a singlet saddle, pair's complex or molecule with a partly filled d shell, where ωB97X-D3(BJ) finds that lower. Those states were tested for stability only in that functional, from which the others start. The d⁰ molecules of Cr, Ru and Os were tested too, unless a doubt says otherwise, but are taken as open shells only where all four functionals prefer that by 8 kJ/mol or more, since exact exchange favours it. Other singlet molecules are restricted and untested. r²SCAN has no exact exchange, and usually puts barriers too low. Spin–orbit coupling is left out, but for the levels of free O, OH and halogen atoms, which are from separate first-order PBE0 runs in our DFT code.", "thermal_terms": "Ideal gases at 1 bar, of rigid rotors with unscaled harmonic vibrations, each in one conformer. The entropy of modes under about 100 cm⁻¹ is damped by Grimme's formula. All the methods share these terms.", "rates": "Transition-state theory from the free reactants over each saddle, with Eckart's tunnelling. That is in series with their meeting, as hard spheres 5 Å across, and with the products' parting, by detailed balance with such a meeting (or for a single product, with its falling apart at kT/h). They're forward rates, in the limit of high pressure, with any complex in a steady state. An error of 10 kJ/mol changes one eightfold at 300 °C. The shared entropies' error can be tenfold too, and isn't in the spread."}, "known_errors": ["Against measurements on small molecules, ωB97M-V missed three of our five marks. Its reaction enthalpies are off by 7 kJ/mol on average (8%) in 27 cases with no transition metal, which passed, and by 20 (24%) in 14 with one, which missed. Its 16 rates of abstraction are off threefold on average, which passed. Its 12 other rates are off twentyfold, and their changes between like cases by 106%, which missed. The worst are its only two of transition metals: Ti(NMe2)4 with NH3 is ten million times too slow, for no known reason, and Fe(CO)4 with H2, which changes spin, 20,000 times too fast. Its 20 activation energies are off by 7 kJ/mol (42%), which missed. In that order CCSD(T), which lacks that Ti case, is off by 6%, 16%, elevenfold, eightfold and 21%. Four more cases have no calculated rate. Nearly all the rates are of silanes and germanes, and none is of Mo, W, Ru, Rh or Ir, nor of an exchange between centres, a silylation, an addition to an oxo or a transfer of O.", "In 47 random cases with a rate, most of them small, a separate search from other random starts gave one over ten times higher in 1 (2%), by 300,000 times, and over ten times lower in 2.", "DFT refines only the potential's lowest saddle for a stage, unless that fails. "], "molecules": {"NbH3Cp2": {"spin": "singlet", "reacting_bonds": ["Nb–H 1.74 Å, order 0.85"], "charges_e": ["Nb +0.41"], "dipole_D": 2.47, "symmetry_number": 2}, "NH2": {"spin": "doublet", "dipole_D": 1.95, "symmetry_number": 2}, "NbH2Cp2": {"spin": "doublet", "charges_e": ["Nb +0.42"], "dipole_D": 2.42, "symmetry_number": 2}, "NH3": {"spin": "singlet", "reacting_bonds": ["N–H 1.01 Å, order 1.00"], "charges_e": ["N -0.33"], "dipole_D": 1.7, "symmetry_number": 3}}, "reaction_enthalpy_at_298_K_kJ_mol": {"ωB97M-V": -198.3, "PW6B95-D3(BJ)": -190.8, "PBE0-D3(BJ)": -188.1, "r²SCAN-D4": -176.9, "range": "21.4 kJ/mol, 11% of their mean size", "signs": "agree"}, "of_which_zero_point_kJ_mol": 14.0, "reaction_entropy_at_298_K_J_mol_K": 6.9, "ωB97M-V_reaction_free_energy_at_1_bar_kJ_mol": {"100 °C": -200.7, "200 °C": -201.0, "300 °C": -201.3, "400 °C": -201.5}, "paths": [{"whole_spin": "doublet", "tries": 224, "path": "The lowest found. A lower one may exist.", "stages": [{"saddle_between": "the reactants' complex and the products' complex, by descents in DFT", "imaginary_mode_cm-1": "112i", "enthalpy_over_the_free_reactants_at_298_K_kJ_mol": {"ωB97M-V": -10.5, "PW6B95-D3(BJ)": -14.1, "PBE0-D3(BJ)": -15.9, "r²SCAN-D4": -16.6, "range": "6.1 kJ/mol, 43% of their mean size", "signs": "agree"}, "of_which_zero_point_kJ_mol": 5.8, "entropy_at_298_K_J_mol_K": -123.4, "parting": ["Nb–H 1.75 Å, order 0.78"], "forming": ["N–H 1.97 Å, order 0.14"], "charge_on_the_first_reactants_atoms_e": 0.05, "spin_on_them": 0.14, "structure_Å": "Nb 0.00 0.00 0.00; C 0.02 0.58 2.32; H 0.45 -0.07 3.08; C 0.71 1.60 1.60; H 1.76 1.86 1.71; C -0.23 2.26 0.75; H -0.02 3.11 0.10; C -1.48 1.61 0.91; H -2.40 1.87 0.39; C -1.33 0.58 1.88; H -2.11 -0.09 2.23; C 0.33 -1.60 -1.72; H 1.32 -1.82 -2.10; C -0.57 -0.62 -2.24; H -0.38 0.03 -3.09; C -1.75 -0.67 -1.45; H -2.63 -0.04 -1.59; C -1.59 -1.69 -0.47; H -2.33 -1.98 0.28; C -0.32 -2.28 -0.64; H 0.11 -3.08 -0.05; H 1.73 0.06 -0.25; H 0.99 -1.10 0.93; H 0.64 1.11 -1.15; N 2.24 -2.52 1.48; H 2.54 -1.89 2.23; H 2.78 -2.18 0.68"}], "lowest_complexes_found": [{"what": "the reactants' complex", "enthalpy_over_the_free_reactants_at_298_K_kJ_mol": {"ωB97M-V": -14.7, "PW6B95-D3(BJ)": -15.1, "PBE0-D3(BJ)": -15.2, "r²SCAN-D4": -13.4, "range": "1.8 kJ/mol, 12% of their mean size", "signs": "agree"}, "entropy_at_298_K_J_mol_K": -103.1, "parting": ["Nb–H 1.73 Å, order 0.86"], "forming": ["N–H 3.00 Å, order 0.00"], "charge_on_the_first_reactants_atoms_e": 0.03, "spin_on_them": 0.01}]}], "rates": {"°C": [100, 200, 300, 400], "log10_rate_constant_cm3_per_molecule_and_s": {"ωB97M-V": [-11.5, -11.7, -11.8, -11.8], "PW6B95-D3(BJ)": [-11.0, -11.3, -11.5, -11.6], "PBE0-D3(BJ)": [-10.7, -11.1, -11.3, -11.4], "r²SCAN-D4": [-10.6, -11.0, -11.2, -11.4], "range": [0.9, 0.7, 0.6, 0.4]}, "ωB97M-V_log10_chance_per_collision": [-2.2, -2.5, -2.6, -2.7], "ωB97M-V_limited_at_300_°C_by": "a saddle", "ωB97M-V_tunnelling_factor_at_the_highest_saddle": [1.0, 1.0, 1.0, 1.0]}, "doubts": ["Some of these results are doubtful; see the notes after them."], "notes_on_the_results": {"doubts": ["Its highest saddle lies below the free reactants in electronic energy, where transition-state theory overstates the rate. No barrier was sought on the way into the complex before it."]}, "run_times": ["search over shapes, conformers and spins, with the learned potential OrbMol-v2, 4 runs (3 to 24 atoms): 9 to 170 s each on 4 vCPUs (AMD EPYC).", "ωB97X-D3(BJ) relaxations and vibrations, and single points in four functionals, in PySCF, 2 runs (23 to 24 atoms): 2,038 to 2,637 s each on 8 vCPUs (AMD EPYC).", "ωB97X-D3(BJ) relaxations and vibrations, and single points in four functionals, in PySCF, 2 runs (3 to 4 atoms): 12 to 16 s each on 4 vCPUs (AMD EPYC).", "search for a reaction's path, with the learned potential OrbMol-v2, 2 runs (27 atoms): 1,109 to 1,222 s each on 16 vCPUs (AMD EPYC).", "ωB97X-D3(BJ) saddle search and vibrations, and single points in four functionals, in PySCF (27 atoms): 11,023 s on 8 vCPUs (AMD EPYC).", "ωB97X-D3(BJ) relaxation of a complex, its vibrations, and single points in four functionals, in PySCF (27 atoms): 6,360 s on 8 vCPUs (AMD EPYC)."]}